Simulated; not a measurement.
{"material": "Pcca BiGaO₃(001) on F-43m SiC(110)", "family": "junctions of semiconductors and insulators", "design": {"substrate": "SiC", "film": "BiGaO3", "fit": 1}, "method": "One abrupt interface between two stoichiometric slabs in vacuum, at 0 K, with the film strained to the substrate. Indices are on the axes of each space group's standard setting. Each crystal was relaxed beforehand in r²SCAN+rVV10 in VASP. The learned potential PET-MAD ranked its faces and endings, and with D3 chose the arrangement, and but for magnetic metals and some other magnets set the film's thinning and inner displacements and each slab's far face, which DFT holds as they are. r²SCAN+rVV10 in our DFT code (PAW, 480 eV, dipole correction) relaxed up to 6 Å on each side of the interface, and the same atoms of each slab alone, for up to three pairs of endings. The values are those of the pair with the highest work of separation less the cost of its two cuts, which is the potential's less what the bare slabs gain in DFT. Band edges are those of the unstrained bulk crystals in HSE06, plus any spin–orbit shift from r²SCAN in VASP, lined up by the atoms' potentials in each slab's middle, and followed to the interface along any field there.", "check_against_measurements": {"summary": "The valence offsets were compared with published measurements on 103 pairs, whatever face was measured, and the conduction offsets on 40, many of them derived from measured gaps. They were 0.91 and 0.93 eV off (root mean square). Half of the valence offsets were within 0.38 eV, but 19 missed by over 1 eV, and the worst by 3.9 eV. Sorted afterwards, those with a face that is said to be made neutral by a partly filled plane, or with a warning of a field, did no better than predicting no change, and those with a gap of over 6 eV were about 1.2 eV off. The work and the dipole are unchecked. About a fifth of the library was added after this comparison: most of its magnets, ordered alloys and semimetals, every crystal of over 24 atoms, and those with Pr, Nd or a noble gas.", "properties": {"valence offset": {"bar": "missed, with a mean error in a change of 0.92 eV, against a bar of 0.35 and 1.76 for predicting no change", "least_change_taken_as_resolved": "0.95 eV"}, "conduction offset": {"bar": "missed, with a mean error in a change of 0.70 eV, against a bar of 0.35 and 1.42 for predicting no change", "least_change_taken_as_resolved": "0.95 eV"}}}, "known_limit": "Our DFT code often warns that a k-mesh, which is shifted off Γ, lacks the crystal's symmetry. For 107 bulk crystals with that warning, the HSE06 gaps were within 0.1 eV of VASP's. Its effect on the slabs is untested.", "warnings": ["Nothing tests how far the two crystals would react in time, or whether this interface could be grown. Other faces, endings or oxygen contents can give very different values."], "caution": "Some of these results are doubtful; see the notes after them.", "substrate": {"formula": "SiC", "space_group": "F-43m", "lattice_lengths_A": [4.35, 4.35, 4.35], "face": "(110)", "cells_in_the_ending": 1, "outer_planes_before_relaxing": "SiC, SiC at 1.5 Å", "on_the_relaxed_bare_face": "each element's outermost atom lies at a depth of 0.0 Å for C and 0.2 Å for Si", "hse06_gap_eV": 2.22, "r2scan_rvv10_gap_without_spin_orbit_coupling_eV": 1.68, "spin_orbit_coupling_included": false, "bare_ionisation_energy_eV": 6.72, "bare_electron_affinity_eV": 4.49}, "film": {"formula": "BiGaO3", "space_group": "Pcca", "lattice_lengths_A": [5.413, 5.143, 9.878], "face": "(001)", "cells_in_the_ending": 1, "outer_planes_before_relaxing": "O, BiGa at 1.2 Å, O₂ at 2.0 Å, O₂ at 3.0 Å (the cut goes through a plane of O₂, and leaves it partly filled, with O)", "on_the_relaxed_bare_face": "each element's outermost atom lies at a depth of 0.0 Å for O, 1.0 Å for Bi and 1.3 Å for Ga", "note": "The lattice lengths are the unstrained crystal's, and the bare levels the strained film's.", "hse06_gap_eV": 2.94, "r2scan_rvv10_gap_without_spin_orbit_coupling_eV": 2.34, "spin_orbit_coupling_included": true, "bare_ionisation_energy_eV": 7.15, "bare_electron_affinity_eV": 4.21}, "fit": "3 cells of BiGaO₃(001) on 6 of SiC(110), with [100] along [1-1-2], in 80.3 Å² and 264 atoms; the film is strained by −1.6% and −2.3% in the plane and +2.6% along its normal", "values": {"valence_offset_eV": -0.72, "conduction_offset_eV": -0.0, "work_of_separation_J_per_m2": 2.21, "shortest_distance_across_A": 1.66, "interface_dipole_eV": -0.29, "alignment": "between types I and II, as the two conduction edges are nearly level"}, "standard_errors": {}, "definitions": {"valence_offset_eV": "The film's valence edge less the substrate's.", "conduction_offset_eV": "The film's conduction edge less the substrate's.", "work_of_separation_J_per_m2": "The energy to part the interface into two relaxed slabs, with the film still strained.", "shortest_distance_across_A": "The shortest distance between an atom of the substrate and one of the film.", "interface_dipole_eV": "How far joining raises the film's levels against the substrate's, from where a common vacuum level puts them."}, "search": ["the learned potential PET-MAD, with D3's dispersion, relaxed 32 placings, and has a work of separation of 2.24 J/m² for this one", "SiC ends, before relaxing and in one cell of its face, in SiC, SiC at 1.5 Å", "BiGaO₃ ends, before relaxing and in one cell of its face, in O, BiGa at 1.2 Å, O₂ at 2.0 Å, O₂ at 3.0 Å (the cut goes through a plane of O₂, and leaves it partly filled, with O)"], "other_endings": [], "bonding": "shortest distance across 1.66 Å (O–Si, the film's atom first); contacts within 1.17 times their covalent radii and 0.7 Å of both atoms' shortest: O–Si 5.0 per nm² at 1.66–1.68 Å, Ga–C 2.5 per nm² at 2.02–2.08 Å, Bi–C 1.2 per nm² at 2.49 Å", "structure": {"cell_A": [[3.076, 4.35, 0.0], [-12.305, 8.701, 0.0], [0.0, 0.0, 51.2]], "symbols": "Si C Si C Si C Si C Si C Si C Si C Si C Si C Si C Si C Si C Si C Si C Si C Si C Si C Si C Si C Si C Si C Si C Si C Si C Si C Si C Si C Si C Si C Si C Si C Si C Si C Si C Si C Si C Si C Si C Si C Si C Si C Si C Si C Si C Si C Si C Si C Si C Si C Si C Si C Si C Si C Si C Si C Si C Si C Si C Si C Si C Si C Si C Si C Si C Si C Si C Si C Si C Si C Si C Si C Si C O Ga Bi O O O O Bi Ga O O Ga Bi O O O O Bi Ga O O Ga Bi O O O O Bi Ga O O Ga Bi O O O O Bi Ga O O Ga Bi O O O O Bi Ga O O Ga Bi O O O O Bi Ga O O Ga Bi O O O O Bi Ga O O Ga Bi O O O O Bi Ga O O Ga Bi O O O O Bi Ga O O Ga Bi O O O O Bi Ga O O Ga Bi O O O O Bi Ga O O Ga Bi O O O O Bi Ga O", "substrate_atoms": 144, "positions_from_the_learned_potential_A": [[-7.69, 10.65, 6.78], [-9.23, 9.83, 6.54], [-9.23, 8.7, 8.01], [-10.77, 7.64, 8.05], [-7.69, 10.87, 9.62], [-9.23, 9.79, 9.59], [-9.23, 8.7, 11.14], [-10.77, 7.62, 11.14], [-7.69, 10.88, 12.67], [-9.23, 9.79, 12.67], [-9.23, 8.7, 14.21], [-10.77, 7.61, 14.21], [-7.69, 10.88, 15.75], [-9.23, 9.79, 15.75], [-9.23, 8.7, 17.29], [-10.77, 7.61, 17.29], [-7.69, 10.87, 18.82], [-9.23, 9.79, 18.81], [-9.23, 8.68, 20.33], [-10.77, 7.62, 20.34], [-7.7, 10.9, 21.9], [-9.23, 9.81, 21.83], [-9.3, 8.62, 23.24], [-10.79, 7.65, 23.38], [-4.62, 6.3, 6.78], [-6.15, 5.48, 6.54], [-6.15, 4.35, 8.01], [-4.62, 7.64, 8.05], [-4.62, 6.52, 9.62], [-6.15, 5.43, 9.59], [-6.15, 4.35, 11.14], [-4.62, 7.62, 11.14], [-4.61, 6.53, 12.67], [-6.15, 5.44, 12.67], [-6.15, 4.35, 14.21], [-4.61, 7.61, 14.21], [-4.61, 6.53, 15.75], [-6.15, 5.44, 15.75], [-6.15, 4.35, 17.29], [-4.61, 7.61, 17.29], [-4.62, 6.53, 18.84], [-6.15, 5.43, 18.84], [-3.09, 8.7, 20.4], [-4.62, 7.59, 20.38], [-4.65, 6.53, 22.0], [-6.17, 5.43, 21.96], [-3.08, 8.57, 23.45], [-4.68, 7.68, 23.41], [-7.69, 6.3, 6.78], [-6.15, 9.83, 6.54], [-6.15, 8.7, 8.01], [-7.69, 7.64, 8.05], [-7.69, 6.52, 9.62], [-6.15, 9.79, 9.59], [-6.15, 8.7, 11.14], [-7.69, 7.62, 11.14], [-7.69, 6.53, 12.67], [-6.15, 9.79, 12.67], [-6.15, 8.7, 14.21], [-7.69, 7.61, 14.21], [-7.69, 6.53, 15.75], [-6.15, 9.79, 15.75], [-6.15, 8.7, 17.29], [-7.69, 7.61, 17.29], [-7.69, 6.51, 18.84], [-6.16, 9.78, 18.82], [-6.16, 8.68, 20.37], [-7.7, 7.59, 20.39], [-7.72, 6.49, 21.97], [-6.2, 9.79, 21.88], [-6.23, 8.68, 23.39], [-7.78, 7.63, 23.5], [-1.54, 6.3, 6.78], [-3.08, 5.48, 6.54], [-3.08, 4.35, 8.01], [-4.62, 3.29, 8.05], [-1.54, 6.52, 9.62], [-3.08, 5.43, 9.59], [-3.08, 4.35, 11.14], [-4.62, 3.27, 11.14], [-1.54, 6.53, 12.67], [-3.08, 5.44, 12.67], [-3.08, 4.35, 14.21], [-1.54, 7.61, 14.21], [-1.54, 6.53, 15.75], [-3.08, 5.44, 15.75], [-3.08, 4.35, 17.29], [-1.54, 7.61, 17.29], [-1.54, 6.53, 18.83], [-3.08, 5.44, 18.82], [-3.09, 4.35, 20.34], [-1.54, 7.6, 20.36], [-1.51, 6.5, 21.93], [-3.07, 5.45, 21.92], [-3.09, 4.1, 23.17], [-1.53, 7.6, 23.38], [-10.77, 10.65, 6.78], [-0.0, 1.13, 6.54], [-0.0, 0.0, 8.01], [1.54, 3.29, 8.05], [-10.77, 10.87, 9.62], [-0.0, 1.08, 9.59], [-0.0, 0.0, 11.14], [1.54, 3.27, 11.14], [-10.77, 10.88, 12.67], [0.0, 1.09, 12.67], [-12.3, 8.7, 14.21], [1.54, 3.26, 14.21], [-10.77, 10.88, 15.75], [0.0, 1.09, 15.75], [-9.23, 13.05, 17.29], [1.54, 3.26, 17.29], [-10.76, 10.88, 18.82], [0.0, 1.1, 18.81], [-12.3, 8.71, 20.35], [1.55, 3.28, 20.33], [-10.74, 10.9, 21.89], [0.03, 1.12, 21.87], [-12.27, 8.7, 23.4], [1.63, 3.26, 23.37], [-1.54, 1.95, 6.78], [-0.0, 5.48, 6.54], [-0.0, 4.35, 8.01], [-1.54, 3.29, 8.05], [-1.54, 2.17, 9.62], [-0.0, 5.43, 9.59], [-0.0, 4.35, 11.14], [-1.54, 3.27, 11.14], [-1.54, 2.18, 12.67], [0.0, 5.44, 12.67], [0.0, 4.35, 14.21], [-1.54, 3.26, 14.21], [-1.54, 2.18, 15.75], [0.0, 5.44, 15.75], [0.0, 4.35, 17.29], [-1.54, 3.26, 17.29], [-1.54, 2.18, 18.82], [-0.0, 5.45, 18.81], [0.02, 4.36, 20.34], [-1.54, 3.28, 20.35], [-1.5, 2.17, 21.88], [0.04, 5.44, 21.88], [0.13, 4.29, 23.37], [-1.47, 3.3, 23.46], [-3.57, 4.83, 44.66], [-3.55, 6.03, 43.32], [-7.11, 5.97, 43.64], [-5.08, 6.96, 42.99], [-1.98, 6.76, 42.66], [-3.51, 4.54, 42.02], [-6.61, 4.83, 41.49], [-5.41, 8.15, 41.17], [-4.95, 4.45, 40.85], [-4.54, 5.97, 39.8], [-1.89, 7.33, 39.73], [-3.25, 6.64, 38.64], [-6.84, 5.91, 38.38], [-3.86, 8.1, 37.71], [-2.62, 5.18, 37.73], [-4.16, 3.01, 36.73], [-5.4, 5.92, 36.74], [-5.3, 8.09, 36.07], [-4.79, 4.46, 35.81], [-3.47, 5.16, 34.69], [-3.05, 8.12, 34.7], [-3.26, 6.64, 33.58], [-6.84, 5.92, 33.31], [-4.83, 6.74, 32.64], [-1.68, 6.55, 32.65], [-3.21, 4.37, 31.67], [-6.37, 4.56, 31.67], [-5.3, 8.1, 31.0], [-4.79, 4.47, 30.74], [-4.6, 6.08, 29.85], [-1.92, 7.35, 29.65], [-3.3, 6.52, 28.6], [-6.78, 5.97, 28.46], [-3.4, 8.04, 27.47], [-2.31, 5.03, 28.21], [-3.86, 3.01, 26.53], [-4.85, 5.91, 27.23], [-5.13, 8.02, 26.05], [-5.07, 4.33, 26.35], [-6.11, 4.92, 24.95], [0.53, 1.93, 44.66], [0.55, 3.13, 43.32], [-3.01, 3.07, 43.64], [-0.98, 4.06, 42.99], [2.12, 3.86, 42.66], [0.59, 1.64, 42.02], [-2.51, 1.93, 41.49], [-1.31, 5.25, 41.17], [-0.85, 1.55, 40.85], [-0.44, 3.07, 39.8], [2.21, 4.43, 39.73], [0.85, 3.74, 38.64], [-2.74, 3.01, 38.38], [0.24, 5.2, 37.71], [1.48, 2.28, 37.73], [-0.06, 0.11, 36.73], [-1.3, 3.02, 36.74], [-1.2, 5.19, 36.07], [-0.69, 1.56, 35.81], [0.63, 2.26, 34.69], [1.05, 5.22, 34.7], [0.85, 3.74, 33.58], [-2.74, 3.02, 33.31], [-0.73, 3.84, 32.64], [2.43, 3.65, 32.65], [0.89, 1.47, 31.67], [-2.27, 1.66, 31.67], [-1.2, 5.2, 31.0], [-0.69, 1.57, 30.74], [-0.42, 2.92, 29.48], [2.14, 4.35, 29.64], [0.96, 3.55, 28.35], [-2.54, 2.75, 28.33], [0.38, 5.04, 27.4], [-10.64, 10.87, 27.31], [0.07, 0.87, 24.82], [-1.17, 2.96, 26.62], [-1.4, 5.18, 26.18], [-1.33, 2.05, 25.04], [0.28, 5.23, 24.72], [-7.67, 7.73, 44.66], [-7.65, 8.93, 43.32], [-11.21, 8.87, 43.64], [-9.18, 9.86, 42.99], [-6.08, 9.66, 42.66], [-7.62, 7.44, 42.02], [-10.72, 7.73, 41.49], [-9.51, 11.05, 41.17], [-9.05, 7.35, 40.85], [-8.64, 8.87, 39.8], [-5.99, 10.23, 39.73], [-7.35, 9.54, 38.64], [-10.94, 8.82, 38.38], [-7.97, 11.0, 37.71], [-6.72, 8.08, 37.73], [-8.26, 5.91, 36.73], [-9.5, 8.82, 36.74], [-9.4, 10.99, 36.07], [-8.9, 7.36, 35.81], [-7.58, 8.06, 34.69], [-7.15, 11.02, 34.7], [-7.36, 9.54, 33.58], [-10.94, 8.82, 33.31], [-8.93, 9.64, 32.64], [-5.78, 9.45, 32.65], [-7.31, 7.27, 31.67], [-10.47, 7.46, 31.67], [-9.41, 11.0, 31.0], [-8.89, 7.37, 30.74], [-8.82, 8.73, 29.38], [-6.1, 10.27, 29.65], [-7.33, 9.54, 28.47], [-10.59, 8.58, 27.88], [-7.84, 10.81, 27.31], [-6.38, 8.04, 28.01], [-7.91, 5.92, 26.68], [-9.28, 8.44, 26.22], [-9.45, 10.71, 25.31], [-8.61, 6.92, 25.28], [-6.36, 9.65, 24.73]], "relaxed_positions_A": [[-7.69, 10.65, 6.78], [-9.23, 9.83, 6.54], [-9.23, 8.7, 8.01], [-10.77, 7.64, 8.05], [-7.69, 10.87, 9.62], [-9.23, 9.79, 9.59], [-9.23, 8.7, 11.14], [-10.77, 7.62, 11.14], [-7.69, 10.88, 12.67], [-9.23, 9.79, 12.67], [-9.23, 8.7, 14.21], [-10.77, 7.61, 14.21], [-7.69, 10.88, 15.75], [-9.23, 9.79, 15.75], [-9.23, 8.7, 17.29], [-10.77, 7.61, 17.29], [-7.68, 10.87, 18.82], [-9.23, 9.79, 18.82], [-9.22, 8.67, 20.32], [-10.77, 7.61, 20.35], [-7.69, 10.88, 21.9], [-9.23, 9.81, 21.88], [-9.27, 8.48, 23.11], [-10.8, 7.64, 23.4], [-4.62, 6.3, 6.78], [-6.15, 5.48, 6.54], [-6.15, 4.35, 8.01], [-4.62, 7.64, 8.05], [-4.62, 6.52, 9.62], [-6.15, 5.43, 9.59], [-6.15, 4.35, 11.14], [-4.62, 7.62, 11.14], [-4.61, 6.53, 12.67], [-6.15, 5.44, 12.67], [-6.15, 4.35, 14.21], [-4.61, 7.61, 14.21], [-4.61, 6.53, 15.75], [-6.15, 5.44, 15.75], [-6.15, 4.35, 17.29], [-4.61, 7.61, 17.29], [-4.62, 6.52, 18.84], [-6.15, 5.42, 18.84], [-3.08, 8.68, 20.4], [-4.62, 7.59, 20.38], [-4.64, 6.53, 21.99], [-6.16, 5.42, 21.96], [-3.08, 8.58, 23.45], [-4.67, 7.66, 23.43], [-7.69, 6.3, 6.78], [-6.15, 9.83, 6.54], [-6.15, 8.7, 8.01], [-7.69, 7.64, 8.05], [-7.69, 6.52, 9.62], [-6.15, 9.79, 9.59], [-6.15, 8.7, 11.14], [-7.69, 7.62, 11.14], [-7.69, 6.53, 12.67], [-6.15, 9.79, 12.67], [-6.15, 8.7, 14.21], [-7.69, 7.61, 14.21], [-7.69, 6.53, 15.75], [-6.15, 9.79, 15.75], [-6.15, 8.7, 17.29], [-7.69, 7.61, 17.29], [-7.69, 6.51, 18.83], [-6.15, 9.78, 18.83], [-6.15, 8.68, 20.36], [-7.69, 7.59, 20.39], [-7.7, 6.46, 21.94], [-6.19, 9.78, 21.87], [-6.2, 8.68, 23.37], [-7.75, 7.61, 23.5], [-1.54, 6.3, 6.78], [-3.08, 5.48, 6.54], [-3.08, 4.35, 8.01], [-4.62, 3.29, 8.05], [-1.54, 6.52, 9.62], [-3.08, 5.43, 9.59], [-3.08, 4.35, 11.14], [-4.62, 3.27, 11.14], [-1.54, 6.53, 12.67], [-3.08, 5.44, 12.67], [-3.08, 4.35, 14.21], [-1.54, 7.61, 14.21], [-1.54, 6.53, 15.75], [-3.08, 5.44, 15.75], [-3.08, 4.35, 17.29], [-1.54, 7.61, 17.29], [-1.54, 6.53, 18.83], [-3.08, 5.44, 18.83], [-3.09, 4.34, 20.36], [-1.54, 7.59, 20.38], [-1.51, 6.5, 21.96], [-3.07, 5.45, 21.93], [-3.09, 4.12, 23.21], [-1.53, 7.59, 23.44], [-10.77, 10.65, 6.78], [-0.0, 1.13, 6.54], [-0.0, 0.0, 8.01], [1.54, 3.29, 8.05], [-10.77, 10.87, 9.62], [-0.0, 1.08, 9.59], [-0.0, 0.0, 11.14], [1.54, 3.27, 11.14], [-10.77, 10.88, 12.67], [0.0, 1.09, 12.67], [-12.3, 8.7, 14.21], [1.54, 3.26, 14.21], [-10.77, 10.88, 15.75], [0.0, 1.09, 15.75], [-9.23, 13.05, 17.29], [1.54, 3.26, 17.29], [-10.76, 10.88, 18.82], [0.0, 1.1, 18.82], [-12.3, 8.72, 20.36], [1.55, 3.27, 20.35], [-10.75, 10.91, 21.91], [0.02, 1.14, 21.89], [-12.26, 8.72, 23.39], [1.63, 3.28, 23.41], [-1.54, 1.95, 6.78], [-0.0, 5.48, 6.54], [-0.0, 4.35, 8.01], [-1.54, 3.29, 8.05], [-1.54, 2.17, 9.62], [-0.0, 5.43, 9.59], [-0.0, 4.35, 11.14], [-1.54, 3.27, 11.14], [-1.54, 2.18, 12.67], [0.0, 5.44, 12.67], [0.0, 4.35, 14.21], [-1.54, 3.26, 14.21], [-1.54, 2.18, 15.75], [0.0, 5.44, 15.75], [0.0, 4.35, 17.29], [-1.54, 3.26, 17.29], [-1.54, 2.18, 18.83], [0.0, 5.44, 18.82], [0.02, 4.36, 20.36], [-1.53, 3.28, 20.37], [-1.51, 2.19, 21.9], [0.04, 5.44, 21.9], [0.12, 4.31, 23.4], [-1.47, 3.31, 23.48], [-3.58, 4.87, 44.69], [-3.55, 6.07, 43.35], [-7.12, 6.01, 43.67], [-5.09, 7.0, 43.02], [-1.98, 6.79, 42.69], [-3.52, 4.58, 42.05], [-6.62, 4.86, 41.52], [-5.42, 8.19, 41.2], [-4.95, 4.49, 40.88], [-4.54, 6.01, 39.83], [-1.89, 7.37, 39.76], [-3.26, 6.68, 38.67], [-6.84, 5.95, 38.41], [-3.87, 8.13, 37.74], [-2.62, 5.22, 37.76], [-4.16, 3.04, 36.76], [-5.41, 5.96, 36.77], [-5.3, 8.13, 36.1], [-4.8, 4.5, 35.84], [-3.48, 5.19, 34.72], [-3.05, 8.16, 34.73], [-3.26, 6.68, 33.61], [-6.85, 5.96, 33.35], [-4.84, 6.78, 32.67], [-1.68, 6.59, 32.68], [-3.22, 4.41, 31.7], [-6.37, 4.6, 31.71], [-5.31, 8.14, 31.04], [-4.8, 4.51, 30.77], [-4.61, 6.11, 29.86], [-1.94, 7.4, 29.68], [-3.31, 6.56, 28.62], [-6.76, 5.95, 28.48], [-3.41, 8.03, 27.44], [-2.32, 5.08, 28.21], [-3.87, 3.05, 26.57], [-4.88, 5.91, 27.26], [-5.18, 8.02, 26.07], [-5.09, 4.35, 26.33], [-6.13, 4.95, 24.95], [0.52, 1.97, 44.69], [0.55, 3.17, 43.35], [-3.02, 3.11, 43.67], [-0.98, 4.1, 43.02], [2.12, 3.89, 42.69], [0.58, 1.68, 42.05], [-2.52, 1.96, 41.52], [-1.31, 5.29, 41.2], [-0.85, 1.59, 40.88], [-0.44, 3.11, 39.83], [2.21, 4.47, 39.76], [0.84, 3.78, 38.67], [-2.74, 3.05, 38.41], [0.23, 5.23, 37.74], [1.48, 2.32, 37.76], [-0.06, 0.14, 36.76], [-1.3, 3.06, 36.77], [-1.2, 5.23, 36.1], [-0.7, 1.6, 35.84], [0.62, 2.29, 34.72], [1.05, 5.26, 34.73], [0.84, 3.78, 33.61], [-2.74, 3.06, 33.35], [-0.74, 3.88, 32.67], [2.42, 3.69, 32.68], [0.88, 1.51, 31.7], [-2.27, 1.7, 31.71], [-1.21, 5.23, 31.04], [-0.7, 1.61, 30.77], [-0.39, 2.96, 29.51], [2.16, 4.4, 29.67], [0.94, 3.68, 28.41], [-2.55, 2.82, 28.34], [0.34, 5.13, 27.44], [-10.6, 11.17, 27.24], [0.1, 0.86, 24.85], [-1.18, 3.0, 26.63], [-1.43, 5.24, 26.18], [-1.34, 2.07, 25.06], [0.29, 5.23, 24.76], [-7.68, 7.77, 44.69], [-7.65, 8.97, 43.35], [-11.22, 8.91, 43.67], [-9.19, 9.9, 43.02], [-6.09, 9.7, 42.69], [-7.62, 7.48, 42.05], [-10.72, 7.76, 41.52], [-9.52, 11.09, 41.2], [-9.05, 7.39, 40.88], [-8.65, 8.91, 39.83], [-5.99, 10.27, 39.76], [-7.36, 9.58, 38.67], [-10.94, 8.85, 38.41], [-7.97, 11.03, 37.74], [-6.72, 8.12, 37.76], [-8.26, 5.95, 36.76], [-9.51, 8.86, 36.77], [-9.41, 11.03, 36.1], [-8.9, 7.4, 35.84], [-7.58, 8.09, 34.72], [-7.16, 11.06, 34.73], [-7.36, 9.58, 33.61], [-10.95, 8.86, 33.35], [-8.94, 9.68, 32.67], [-5.78, 9.49, 32.68], [-7.32, 7.31, 31.7], [-10.48, 7.5, 31.71], [-9.41, 11.04, 31.04], [-8.9, 7.41, 30.77], [-8.87, 8.72, 29.37], [-6.14, 10.26, 29.76], [-7.32, 9.52, 28.57], [-10.58, 8.52, 27.85], [-7.85, 10.84, 27.46], [-6.39, 8.03, 28.09], [-7.95, 5.92, 26.72], [-9.32, 8.42, 26.16], [-9.67, 10.8, 25.36], [-8.58, 6.89, 25.26], [-6.35, 9.64, 24.72]], "largest_force_eV_per_A": 0.087}, "notes_on_the_results": {"warnings": ["Alone, the slab of SiC has states deep in its gap, as a face that isn't fully reconstructed does. Its bare levels, the dipole and the work may therefore be far from a real surface's, and so may the line-up where the crystals hardly bond.", "BiGaO₃'s bare levels, and so the dipole, are those of its partly filled plane, and may be far from a real surface's. So may the line-up, where the crystals hardly bond.", "The joined cell has rearranged, moving an atom of O in BiGaO₃ by 1.9 Å, and another search could end elsewhere."]}, "run_times": ["structure search with the learned potential PET-MAD and D3 (264 atoms): 827 s on 16 vCPUs (AMD EPYC).", "r²SCAN+rVV10 potentials and edges of a bulk crystal in our DFT code, 2 runs (2 to 20 atoms): 6 to 7 s each on 16 vCPUs (AMD EPYC, Intel Xeon).", "HSE06 band edges of a bulk crystal in our DFT code (2 atoms): 8 s on 16 vCPUs (Intel Xeon).", "HSE06 band edges of a bulk crystal in our DFT code (20 atoms): 26 s on 60 vCPUs (AMD EPYC).", "r²SCAN+rVV10 relaxation of a slab in our DFT code, 3 runs (120 to 264 atoms): 98 to 1,749 s each on 16 vCPUs (AMD EPYC, Intel Xeon).", "r²SCAN+rVV10 single point of a slab in our DFT code, 3 runs (120 to 264 atoms): 38 to 276 s each on 16 vCPUs (AMD EPYC, Intel Xeon)."]}